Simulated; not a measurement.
{"material": "P6₃/mmc Ti₂AlC(0001) on Pnna GeAsSe(001)", "family": "metals on semiconductors and insulators", "design": {"substrate": "GeAsSe", "film": "Ti2AlC", "fit": 1}, "method": "One abrupt interface between two stoichiometric slabs in vacuum, at 0 K, with the film strained to the substrate. Each crystal was relaxed beforehand in r²SCAN+rVV10 in VASP. The learned potential PET-MAD ranked its faces and endings, and with D3 chose the arrangement, and but for a ferromagnet set the film's thinning and inner displacements and each slab's far face, which DFT holds as they are. r²SCAN+rVV10 in our DFT code (PAW, 480 eV, dipole correction) relaxed up to 6 Å on each side of the interface, and the same atoms of each slab alone, for up to three pairs of endings. The values are those of the pair with the highest work of separation less what its two cuts cost in the potential. Band edges are those of the unstrained bulk crystals in HSE06, plus any spin–orbit shift from r²SCAN in VASP, lined up by the atoms' potentials in each slab's middle, and followed to the interface along any field there.", "check_against_measurements": {"summary": "The barriers were compared with published measurements on 249 pairs, whatever face was measured and with a pair's two barriers related by its measured gap, and were 0.45 eV off for electrons and 0.53 for holes (root mean square), with the largest misses on wide gaps. Their differences between two substrates under one metal beat predicting none, though for electrons only narrowly without the gaps of over 5 eV, but those between two metals on one substrate didn't: they were 0.44 eV off against 0.38, though 70% of those measured at 0.2 eV or more had the right sign. The works were compared with those of 62 pairs, mostly from liquid drops on ceramics or glass and then raised by 28% (the median by which the solid metals' calculated surface energies exceed their liquids' measured surface tensions), and were 0.76 J/m² too high on average, most of all on nitrides, SiC and diamond, and their differences were worse than predicting none (1.04 against 0.54 J/m²). The dipole is unchecked. Where two metals' barriers were calculated to differ by 0.65 eV or more, the measured difference was typically a third of that, so a ranking of metals is the calculation's, and may not hold in real contacts. The 25 electron barriers that were calculated at 0.6 eV or less, with 1.5 eV or more for holes, were 0.5 eV too low on average. About a fifth of the library was added after this comparison: most of its magnets, ordered alloys and semimetals, every crystal of over 24 atoms, and those with Pr, Nd or a noble gas. Eleven electron barriers with those metals, seven of them Cr's, were then 0.77 eV off, or 0.43 without Cr on BN, which was 2.2 eV too low. Three more were stopped unfinished.", "properties": {"electron barrier": {"bar": "missed, with an error in a change of substrate of 0.63 eV, against a bar of 0.40 and 1.31 for predicting no change", "least_change_taken_as_resolved": "0.65 eV"}, "hole barrier": {"bar": "missed, with an error in a change of substrate of 0.80 eV, against a bar of 0.40 and 1.71 for predicting no change", "least_change_taken_as_resolved": "0.8 eV"}}, "failed": {"a barrier's change between two metals on one substrate": "an error of 0.44 eV, against a bar of 0.40 and 0.38 for predicting no change", "work of separation": "an error in a change of 1.04 J/m², against a bar of 0.45 and 0.54 for predicting no change"}}, "known_limit": "Against measurements of liquid metals on crystals with a gap, this method's works of separation did worse than predicting no change. They are those of ideal, clean faces, and can be many times the measured ones, above all on diamond, SiC and nitrides.", "warnings": ["Nothing tests whether the two crystals would react, or whether this interface could be grown. Other faces, endings or oxygen contents can give very different values."], "substrate": {"formula": "GeAsSe", "space_group": "Pnna", "lattice_lengths_A": [5.091, 10.189, 11.843], "face": "(001)", "cells_in_the_ending": 1, "outer_planes_before_relaxing": "As₂Se₂, Ge₃ at 1.6 Å, Ge at 1.8 Å", "hse06_gap_eV": 2.28, "spin_orbit_coupling_included": true, "bare_ionisation_energy_eV": 6.04, "bare_electron_affinity_eV": 3.76}, "film": {"formula": "Ti2AlC", "space_group": "P6_3/mmc", "lattice_lengths_A": [3.052, 3.052, 13.682], "face": "(0001)", "cells_in_the_ending": 1, "outer_planes_before_relaxing": "Ti, C at 1.1 Å, Ti at 2.3 Å", "bare_work_function_eV": 4.71}, "fit": "14 cells of Ti₂AlC(0001) on 2 of GeAsSe(001), with [1-100] along [100], in 103.7 Å² and 208 atoms; the film is strained by −3.7% and −4.6% in the plane and +2.2% along its normal", "values": {"electron_barrier_eV": 1.22, "hole_barrier_eV": 1.06, "work_of_separation_J_per_m2": 2.53, "shortest_distance_across_A": 2.45, "interface_dipole_eV": -0.27}, "standard_errors": {}, "definitions": {"electron_barrier_eV": "The substrate's conduction edge less the Fermi level.", "hole_barrier_eV": "The Fermi level less the substrate's valence edge.", "work_of_separation_J_per_m2": "The energy to part the interface into two relaxed slabs, with the film still strained.", "shortest_distance_across_A": "The shortest distance between an atom of the substrate and one of the film.", "interface_dipole_eV": "How far joining raises the film's levels against the substrate's, from where a common vacuum level puts them."}, "search": ["the learned potential PET-MAD, with D3's dispersion, relaxed 32 placings of 2 pairs of endings, and has a work of separation of 2.86 J/m² for this one", "GeAsSe ends, before relaxing and in one cell of its face, in As₂Se₂, Ge₃ at 1.6 Å, Ge at 1.8 Å", "Ti₂AlC ends, before relaxing and in one cell of its face, in Ti, C at 1.1 Å, Ti at 2.3 Å"], "other_endings": [], "bonding": "shortest distance across 2.45 Å (Ti–Se, the film's atom first); contacts within 1.17 times their covalent radii and 0.7 Å of both atoms' shortest: Ti–Se 11.6 per nm² at 2.45–2.81 Å, Ti–As 11.6 per nm² at 2.47–3.19 Å", "structure": {"cell_A": [[5.091, 0.0, 0.0], [0.0, 20.378, 0.0], [0.0, 0.0, 48.0]], "symbols": "Se Se As As Ge Ge Ge Ge As As Se Se Se Se As As Ge Ge Ge Ge As As Se Se Se Se As As Ge Ge Ge Ge As As Se Se Se Se As As Ge Ge Ge Ge As As Se Se Se Se As As Ge Ge Ge Ge As As Se Se Se Se As As Ge Ge Ge Ge As As Se Se Se Se As As Ge Ge Ge Ge As As Se Se Se Se As As Ge Ge Ge Ge As As Se Se Al Ti C Ti Al Ti C Ti Al Ti C Ti Al Ti C Ti Al Ti C Ti Al Ti C Ti Al Ti C Ti Al Ti C Ti Al Ti C Ti Al Ti C Ti Al Ti C Ti Al Ti C Ti Al Ti C Ti Al Ti C Ti Al Ti C Ti Al Ti C Ti Al Ti C Ti Al Ti C Ti Al Ti C Ti Al Ti C Ti Al Ti C Ti Al Ti C Ti Al Ti C Ti Al Ti C Ti Al Ti C Ti Al Ti C Ti Al Ti C Ti Al Ti C Ti", "substrate_atoms": 96, "positions_from_the_learned_potential_A": [[4.74, 1.58, 6.57], [2.9, 8.61, 6.57], [0.4, 5.96, 6.85], [2.15, 4.23, 6.85], [3.82, 20.38, 8.06], [1.52, 7.64, 8.25], [1.03, 2.56, 8.25], [3.82, 5.1, 8.45], [0.41, 9.31, 9.65], [2.15, 0.88, 9.65], [4.72, 3.49, 9.93], [2.92, 6.7, 9.93], [0.36, 6.69, 12.55], [2.18, 3.5, 12.55], [4.69, 0.87, 12.79], [2.95, 9.32, 12.79], [1.27, 5.09, 14.04], [3.6, 2.55, 14.21], [4.04, 7.64, 14.21], [1.27, 0.0, 14.39], [4.69, 4.22, 15.64], [2.95, 5.97, 15.64], [0.36, 8.6, 15.87], [2.18, 1.59, 15.87], [4.73, 1.59, 18.47], [2.91, 8.6, 18.47], [0.4, 5.97, 18.71], [2.15, 4.22, 18.71], [3.82, 0.0, 19.96], [1.5, 7.64, 20.13], [1.05, 2.55, 20.13], [3.82, 5.09, 20.31], [0.4, 9.32, 21.56], [2.15, 0.87, 21.56], [4.73, 3.5, 21.8], [2.91, 6.69, 21.8], [0.27, 6.54, 24.59], [2.0, 3.43, 24.67], [4.54, 0.74, 24.26], [2.9, 9.21, 24.44], [1.42, 5.18, 26.17], [4.08, 2.73, 25.75], [4.03, 7.8, 26.1], [1.29, 0.5, 25.91], [0.04, 4.31, 27.92], [2.78, 6.49, 27.73], [0.46, 9.01, 27.74], [3.09, 1.6, 27.89], [4.74, 11.77, 6.57], [2.9, 18.8, 6.57], [0.4, 16.15, 6.85], [2.15, 14.42, 6.85], [3.82, 10.19, 8.06], [1.52, 17.83, 8.25], [1.03, 12.75, 8.25], [3.82, 15.28, 8.45], [0.41, 19.5, 9.65], [2.15, 11.07, 9.65], [4.72, 13.68, 9.93], [2.92, 16.89, 9.93], [0.36, 16.88, 12.55], [2.18, 13.69, 12.55], [4.69, 11.06, 12.79], [2.95, 19.51, 12.79], [1.27, 15.28, 14.04], [3.6, 12.74, 14.21], [4.04, 17.83, 14.21], [1.27, 10.19, 14.39], [4.69, 14.41, 15.64], [2.95, 16.16, 15.64], [0.36, 18.79, 15.87], [2.18, 11.78, 15.87], [4.73, 11.78, 18.47], [2.91, 18.79, 18.47], [0.4, 16.16, 18.71], [2.15, 14.41, 18.71], [3.82, 10.19, 19.96], [1.5, 17.83, 20.13], [1.05, 12.74, 20.13], [3.82, 15.28, 20.31], [0.4, 19.51, 21.56], [2.15, 11.06, 21.56], [4.73, 13.69, 21.8], [2.91, 16.88, 21.8], [0.37, 16.88, 24.74], [2.45, 13.96, 24.55], [4.59, 11.02, 24.31], [2.81, 19.43, 24.58], [1.44, 15.33, 26.19], [3.91, 12.74, 25.97], [3.95, 17.97, 26.2], [1.35, 10.5, 25.82], [0.12, 14.01, 27.72], [2.94, 16.42, 27.81], [0.19, 19.34, 27.82], [2.65, 11.8, 27.95], [5.04, 13.38, 41.43], [4.18, 14.84, 39.16], [3.33, 13.38, 37.97], [5.02, 13.39, 36.78], [4.17, 14.85, 34.5], [5.03, 13.38, 32.22], [3.34, 13.39, 31.01], [4.17, 14.89, 29.82], [5.04, 16.29, 41.43], [4.18, 17.75, 39.16], [3.33, 16.29, 37.97], [5.02, 16.3, 36.78], [4.17, 17.76, 34.5], [5.01, 16.3, 32.23], [3.31, 16.31, 31.07], [4.17, 17.76, 29.86], [2.49, 14.84, 41.43], [1.63, 16.3, 39.16], [0.78, 14.84, 37.97], [2.48, 14.84, 36.78], [1.62, 16.3, 34.5], [2.47, 14.83, 32.22], [0.77, 14.82, 31.05], [1.62, 16.28, 29.92], [5.04, 19.21, 41.43], [4.18, 0.28, 39.16], [3.33, 19.21, 37.97], [5.02, 19.21, 36.78], [4.17, 0.29, 34.5], [5.02, 19.21, 32.22], [3.34, 19.21, 31.03], [4.18, 0.28, 29.82], [2.49, 17.75, 41.43], [1.63, 19.21, 39.16], [0.78, 17.75, 37.97], [2.48, 17.75, 36.78], [1.62, 19.21, 34.5], [2.47, 17.76, 32.23], [0.78, 17.75, 31.04], [1.64, 19.18, 29.87], [5.04, 1.74, 41.43], [4.18, 3.2, 39.16], [3.33, 1.74, 37.97], [5.02, 1.74, 36.78], [4.17, 3.2, 34.5], [5.02, 1.73, 32.23], [3.31, 1.72, 31.08], [4.19, 3.14, 29.86], [2.49, 0.28, 41.43], [1.63, 1.74, 39.16], [0.78, 0.28, 37.97], [2.48, 0.29, 36.78], [1.62, 1.75, 34.5], [2.47, 0.27, 32.22], [0.79, 0.28, 31.02], [1.63, 1.76, 29.88], [5.04, 4.65, 41.43], [4.18, 6.11, 39.16], [3.33, 4.65, 37.97], [5.02, 4.65, 36.78], [4.17, 6.11, 34.5], [5.03, 4.66, 32.22], [3.35, 4.64, 31.02], [4.19, 6.06, 29.81], [2.49, 3.19, 41.43], [1.63, 4.65, 39.16], [0.78, 3.19, 37.97], [2.48, 3.2, 36.78], [1.62, 4.66, 34.5], [2.48, 3.21, 32.23], [0.78, 3.21, 31.06], [1.64, 4.66, 29.88], [5.04, 7.56, 41.43], [4.18, 9.02, 39.16], [3.33, 7.56, 37.97], [5.02, 7.56, 36.78], [4.17, 9.02, 34.5], [5.02, 7.55, 32.2], [3.33, 7.55, 31.0], [4.18, 9.02, 29.87], [2.49, 6.11, 41.43], [1.63, 7.56, 39.16], [0.78, 6.11, 37.97], [2.48, 6.11, 36.78], [1.62, 7.57, 34.5], [2.49, 6.11, 32.2], [0.8, 6.11, 31.0], [1.63, 7.59, 29.77], [5.04, 10.47, 41.43], [4.18, 11.93, 39.16], [3.33, 10.47, 37.97], [5.02, 10.47, 36.78], [4.17, 11.93, 34.5], [5.03, 10.48, 32.22], [3.33, 10.48, 31.03], [4.19, 11.96, 29.88], [2.49, 9.02, 41.43], [1.63, 10.47, 39.16], [0.78, 9.02, 37.97], [2.48, 9.02, 36.78], [1.62, 10.48, 34.5], [2.48, 9.01, 32.21], [0.77, 9.01, 31.05], [1.64, 10.46, 29.86], [2.49, 11.93, 41.43], [1.63, 13.38, 39.16], [0.78, 11.93, 37.97], [2.48, 11.93, 36.78], [1.62, 13.39, 34.5], [2.49, 11.94, 32.22], [0.81, 11.93, 31.02], [1.63, 13.37, 29.78]], "relaxed_positions_A": [[4.74, 1.58, 6.57], [2.9, 8.61, 6.57], [0.4, 5.96, 6.85], [2.15, 4.23, 6.85], [3.82, 20.38, 8.06], [1.52, 7.64, 8.25], [1.03, 2.56, 8.25], [3.82, 5.1, 8.45], [0.41, 9.31, 9.65], [2.15, 0.88, 9.65], [4.72, 3.49, 9.93], [2.92, 6.7, 9.93], [0.36, 6.69, 12.55], [2.18, 3.5, 12.55], [4.69, 0.87, 12.79], [2.95, 9.32, 12.79], [1.27, 5.09, 14.04], [3.6, 2.55, 14.21], [4.04, 7.64, 14.21], [1.27, 0.0, 14.39], [4.69, 4.22, 15.64], [2.95, 5.97, 15.64], [0.36, 8.6, 15.87], [2.18, 1.59, 15.87], [4.73, 1.59, 18.47], [2.91, 8.6, 18.47], [0.4, 5.97, 18.71], [2.15, 4.22, 18.71], [3.82, 0.0, 19.96], [1.5, 7.64, 20.13], [1.05, 2.55, 20.13], [3.82, 5.09, 20.31], [0.4, 9.32, 21.56], [2.15, 0.87, 21.56], [4.73, 3.5, 21.8], [2.91, 6.69, 21.8], [0.29, 6.47, 24.69], [1.84, 3.15, 24.67], [4.58, 0.78, 24.12], [2.82, 9.12, 24.37], [1.61, 5.15, 26.28], [4.1, 2.76, 25.59], [4.08, 7.88, 26.06], [1.3, 0.72, 25.84], [-0.0, 4.44, 27.99], [2.93, 6.74, 27.87], [0.53, 9.14, 27.82], [3.24, 1.67, 27.99], [4.74, 11.77, 6.57], [2.9, 18.8, 6.57], [0.4, 16.15, 6.85], [2.15, 14.42, 6.85], [3.82, 10.19, 8.06], [1.52, 17.83, 8.25], [1.03, 12.75, 8.25], [3.82, 15.28, 8.45], [0.41, 19.5, 9.65], [2.15, 11.07, 9.65], [4.72, 13.68, 9.93], [2.92, 16.89, 9.93], [0.36, 16.88, 12.55], [2.18, 13.69, 12.55], [4.69, 11.06, 12.79], [2.95, 19.51, 12.79], [1.27, 15.28, 14.04], [3.6, 12.74, 14.21], [4.04, 17.83, 14.21], [1.27, 10.19, 14.39], [4.69, 14.41, 15.64], [2.95, 16.16, 15.64], [0.36, 18.79, 15.87], [2.18, 11.78, 15.87], [4.73, 11.78, 18.47], [2.91, 18.79, 18.47], [0.4, 16.16, 18.71], [2.15, 14.41, 18.71], [3.82, 10.19, 19.96], [1.5, 17.83, 20.13], [1.05, 12.74, 20.13], [3.82, 15.28, 20.31], [0.4, 19.51, 21.56], [2.15, 11.06, 21.56], [4.73, 13.69, 21.8], [2.91, 16.88, 21.8], [0.42, 16.97, 24.79], [2.36, 13.94, 24.61], [4.5, 10.93, 24.21], [2.83, 19.55, 24.53], [1.46, 15.39, 26.27], [3.96, 12.71, 25.94], [3.9, 18.04, 26.19], [1.35, 10.58, 25.74], [0.19, 14.02, 27.83], [3.1, 16.39, 27.88], [0.16, 19.27, 27.95], [2.68, 11.83, 28.02], [5.05, 13.38, 41.52], [4.19, 14.84, 39.25], [3.34, 13.38, 38.06], [5.04, 13.38, 36.87], [4.18, 14.84, 34.59], [5.05, 13.38, 32.28], [3.36, 13.39, 31.08], [4.2, 14.9, 29.91], [5.05, 16.29, 41.52], [4.19, 17.75, 39.25], [3.34, 16.29, 38.06], [5.04, 16.3, 36.87], [4.18, 17.76, 34.59], [5.04, 16.31, 32.3], [3.32, 16.32, 31.13], [4.19, 17.75, 29.9], [2.51, 14.84, 41.52], [1.65, 16.29, 39.25], [0.8, 14.84, 38.06], [2.49, 14.84, 36.87], [1.64, 16.3, 34.59], [2.5, 14.83, 32.29], [0.79, 14.84, 31.13], [1.63, 16.27, 29.95], [5.05, 19.2, 41.52], [4.19, 0.28, 39.25], [3.34, 19.2, 38.06], [5.04, 19.21, 36.87], [4.18, 0.29, 34.59], [5.03, 19.22, 32.29], [3.36, 19.21, 31.07], [4.21, 0.29, 29.89], [2.51, 17.75, 41.52], [1.65, 19.21, 39.25], [0.8, 17.75, 38.06], [2.49, 17.75, 36.87], [1.64, 19.21, 34.59], [2.49, 17.77, 32.3], [0.8, 17.76, 31.09], [1.65, 19.19, 29.93], [5.05, 1.74, 41.52], [4.19, 3.19, 39.25], [3.34, 1.74, 38.06], [5.04, 1.74, 36.87], [4.18, 3.2, 34.59], [5.06, 1.73, 32.29], [3.34, 1.73, 31.14], [4.22, 3.17, 29.92], [2.51, 0.28, 41.52], [1.65, 1.74, 39.25], [0.8, 0.28, 38.06], [2.49, 0.28, 36.87], [1.64, 1.74, 34.59], [2.5, 0.27, 32.3], [0.82, 0.28, 31.08], [1.67, 1.77, 29.94], [5.05, 4.65, 41.52], [4.19, 6.11, 39.25], [3.34, 4.65, 38.06], [5.04, 4.65, 36.87], [4.18, 6.11, 34.59], [5.05, 4.66, 32.3], [3.37, 4.65, 31.09], [4.21, 6.09, 29.92], [2.51, 3.19, 41.52], [1.65, 4.65, 39.25], [0.8, 3.19, 38.06], [2.49, 3.2, 36.87], [1.64, 4.66, 34.59], [2.51, 3.21, 32.3], [0.82, 3.21, 31.13], [1.65, 4.67, 29.94], [5.05, 7.56, 41.52], [4.19, 9.02, 39.25], [3.34, 7.56, 38.06], [5.04, 7.56, 36.87], [4.18, 9.02, 34.59], [5.05, 7.56, 32.28], [3.34, 7.56, 31.11], [4.19, 8.99, 29.9], [2.51, 6.1, 41.52], [1.65, 7.56, 39.25], [0.8, 6.1, 38.06], [2.49, 6.11, 36.87], [1.64, 7.57, 34.59], [2.5, 6.11, 32.29], [0.83, 6.11, 31.08], [1.66, 7.59, 29.87], [5.05, 10.47, 41.52], [4.19, 11.93, 39.25], [3.34, 10.47, 38.06], [5.04, 10.47, 36.87], [4.18, 11.93, 34.59], [5.05, 10.48, 32.28], [3.36, 10.48, 31.08], [4.2, 11.95, 29.93], [2.51, 9.02, 41.52], [1.65, 10.47, 39.25], [0.8, 9.02, 38.06], [2.49, 9.02, 36.87], [1.64, 10.48, 34.59], [2.5, 9.03, 32.28], [0.79, 9.02, 31.1], [1.67, 10.46, 29.89], [2.51, 11.93, 41.52], [1.65, 13.38, 39.25], [0.8, 11.93, 38.06], [2.49, 11.93, 36.87], [1.64, 13.39, 34.59], [2.5, 11.93, 32.28], [0.83, 11.93, 31.05], [1.66, 13.4, 29.87]], "largest_force_eV_per_A": 0.063}, "run_times": ["structure search with the learned potential PET-MAD and D3 (208 atoms): 409 s on 16 vCPUs (AMD EPYC).", "r²SCAN+rVV10 potentials and edges of a bulk crystal in our DFT code (24 atoms): 32 s on 16 vCPUs (Intel Xeon).", "HSE06 band edges of a bulk crystal in our DFT code (24 atoms): 33 s on 60 vCPUs (Intel Xeon).", "r²SCAN+rVV10 relaxation of a slab in our DFT code, 3 runs (96 to 208 atoms): 82 to 3,518 s each on 16 vCPUs (AMD EPYC, Intel Xeon).", "r²SCAN+rVV10 single point of a slab in our DFT code (208 atoms): 309 s on 60 vCPUs (AMD EPYC).", "r²SCAN+rVV10 single point of a slab in our DFT code, 2 runs (96 to 112 atoms): 83 to 131 s each on 16 vCPUs (AMD EPYC)."]}